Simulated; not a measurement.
{"formula": "Mg6IrPt5", "space_group": "Cmmm", "property": "plasma frequency and Fermi velocity", "method": {"name": "r²SCAN", "program": "The DFT code and BoltzTraP2 26.3.1", "known_error": "In our tests on 28 metals, its plasma frequencies missed the measured ones by 13% in the median and were mostly too high, most of all in the magnets Fe and FeSn, at 1.7 and 2.6 times the measured."}, "notes": ["BoltzTraP2 interpolated the bands from 1326 irreducible k-points. The sums over the Fermi surface are at 300 K, without spin–orbit coupling. The plasma frequency is Drude's, unscreened. All electrons are taken to have one mean free path λ, which isn't calculated. Correlations that make electrons heavier are left out."], "structure": {"cell": {"a": 4.249, "b": 12.74, "c": 6.791}, "sites": [["Mg", "4k", 0, 0, 0.2472], ["Mg", "8n", 0, 0.3343, 0.2472], ["Ir", "2b", 0.5, 0, 0], ["Pt", "2c", 0.5, 0, 0.5], ["Pt", "4i", 0, 0.1665, 0], ["Pt", "4j", 0, 0.1677, 0.5]], "relaxed_in": "r²SCAN", "starting_structure": "a guess, made by putting other elements into another crystal's structure, and relaxing or resizing it with learned potentials"}, "values": {"plasma_frequency_eV": 6.23, "rms_fermi_velocity_1e5_m_per_s": 9.58, "resistivity_times_mean_free_path_1e-16_ohm_m2": 12.8, "lowest_plasma_frequency_eV": 6.13, "highest_plasma_frequency_eV": 6.31, "resistivity_times_mean_free_path_along_best_axis_1e-16_ohm_m2": 11.5, "resistivity_times_mean_free_path_along_worst_axis_1e-16_ohm_m2": 13.7}, "ground_state": {"method": "r²SCAN", "program": "dft", "energy_above_hull_meV_per_atom": 14, "magnetic_order": "none"}, "notes_on_the_results": {"notes": ["The plasma frequency is 6.31 eV along c, 6.23 along b and 6.13 along a, with a root mean square of 6.23. On their own k-mesh, these sums have 0.25 states per eV and atom at the Fermi level.", "The resistivity times λ is 11.5 × 10⁻¹⁶ Ω m² along c, 13.6 along a and 13.7 along b, with a harmonic mean of 12.8."]}, "run_times": {"this_property": ["r²SCAN single point with band energies, 8 runs (12 atoms, 216 k-points): from 12 s (bands at 83 k-points) to 28 s (bands at 663 k-points) on 16 vCPUs (AMD EPYC), summing to 2.2 min.", "BoltzTraP2, band interpolation and Boltzmann transport, 4 runs (12 atoms, 7 bands): from 13 s (478 irreducible k-points) to 26 s (1,326 irreducible k-points) on 4 vCPUs, summing to 69 s.", "Together these used 39 vCPU-minutes."]}}